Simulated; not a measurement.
{"material": "Cm AlGa₃N₄(010) [wurtzite (11-20)] on Pnnm FeSe₂(001)", "family": "junctions of semiconductors and insulators", "design": {"substrate": "FeSe2", "film": "AlGa3N4", "fit": 1}, "method": "One abrupt interface between two stoichiometric slabs in vacuum, at 0 K, with the film strained to the substrate. Indices are on the axes of each space group's standard setting. Each crystal was relaxed beforehand in r²SCAN+rVV10 in VASP. The learned potential PET-MAD ranked its faces and endings, and with D3 chose the arrangement, and but for magnetic metals and some other magnets set the film's thinning and inner displacements and each slab's far face, which DFT holds as they are. r²SCAN+rVV10 in our DFT code (PAW, 480 eV, dipole correction) relaxed up to 6 Å on each side of the interface, and the same atoms of each slab alone, for up to three pairs of endings. The values are those of the pair with the highest work of separation less the cost of its two cuts, which is the potential's less what the bare slabs gain in DFT. Band edges are those of the unstrained bulk crystals in HSE06, plus any spin–orbit shift, lined up by the atoms' potentials in each slab's middle, and followed to the interface along any field there. The spin–orbit shifts of FeSe₂ and AlGa₃N₄ are from r²SCAN in VASP.", "check_against_measurements": {"summary": "The valence offsets were compared with published measurements on 103 pairs, whatever face was measured, and the conduction offsets on 40, many of them derived from measured gaps. They were 0.91 and 0.93 eV off (root mean square). Half of the valence offsets were within 0.38 eV, but 19 missed by over 1 eV, and the worst by 3.9 eV. Sorted afterwards, those with a face that is said to be made neutral by a partly filled plane, or with a warning of a field, did no better than predicting no change, and those with a gap of over 6 eV were about 1.2 eV off. The work and the dipole are unchecked. About a fifth of the library was added after this comparison: most of its magnets, ordered alloys and semimetals, every crystal of over 24 atoms, and those with Pr, Nd or a noble gas.", "properties": {"valence offset": {"bar": "missed, with a mean error in a change of 0.92 eV, against a bar of 0.35 and 1.76 for predicting no change", "least_change_taken_as_resolved": "0.95 eV"}, "conduction offset": {"bar": "missed, with a mean error in a change of 0.70 eV, against a bar of 0.35 and 1.42 for predicting no change", "least_change_taken_as_resolved": "0.95 eV"}}}, "known_limit": "Our DFT code often warns that a k-mesh, which is shifted off Γ, lacks the crystal's symmetry. For 107 bulk crystals with that warning, the HSE06 gaps were within 0.1 eV of VASP's. Its effect on the slabs is untested.", "warnings": ["AlGa₃N₄ is a small ordered cell, which stands for a crystal whose mixed atoms are usually disordered. Its gap and band edges may differ from a random one's by a few tenths of an eV.", "Nothing tests how far the two crystals would react in time, or whether this interface could be grown. Other faces, endings or oxygen contents can give very different values."], "caution": "Some of these results are doubtful; see the notes after them.", "substrate": {"formula": "FeSe2", "space_group": "Pnnm", "lattice_lengths_A": [4.77, 5.745, 3.572], "face": "(001)", "cells_in_the_ending": 1, "outer_planes_before_relaxing": "FeSe₂, FeSe₂ at 1.8 Å", "on_the_relaxed_bare_face": "each element's outermost atom lies at a depth of 0.0 Å for Se and 0.3 Å for Fe", "hse06_gap_eV": 1.55, "r2scan_rvv10_gap_without_spin_orbit_coupling_eV": 0.79, "spin_orbit_coupling_included": true, "bare_ionisation_energy_eV": 5.61, "bare_electron_affinity_eV": 4.06}, "film": {"formula": "AlGa3N4", "space_group": "Cm", "lattice_lengths_A": [11.642, 3.161, 5.475], "face": "(010)", "cells_in_the_ending": 1, "outer_planes_before_relaxing": "AlGa₃N₄, AlGa₃N₄ at 1.6 Å", "on_the_relaxed_bare_face": "each element's outermost atom lies at a depth of 0.0 Å for N, 0.2 Å for Ga and 0.3 Å for Al", "note": "The lattice lengths are the unstrained crystal's, and the bare levels the strained film's.", "hse06_gap_eV": 3.73, "r2scan_rvv10_gap_without_spin_orbit_coupling_eV": 2.87, "spin_orbit_coupling_included": true, "bare_ionisation_energy_eV": 6.63, "bare_electron_affinity_eV": 2.9}, "fit": "2 cells of AlGa₃N₄(010) on 4 of FeSe₂(001), with [100] along [210], in 109.6 Å² and 348 atoms; the film is strained by +2.2% and −4.7% in the plane and +0.7% along its normal", "values": {"valence_offset_eV": -1.09, "conduction_offset_eV": 1.09, "work_of_separation_J_per_m2": 0.87, "shortest_distance_across_A": 1.92, "interface_dipole_eV": -0.07, "alignment": "straddling (type I), with the lower conduction edge in FeSe₂ and the higher valence edge in FeSe₂"}, "standard_errors": {}, "definitions": {"valence_offset_eV": "The film's valence edge less the substrate's.", "conduction_offset_eV": "The film's conduction edge less the substrate's.", "work_of_separation_J_per_m2": "The energy to part the interface into two relaxed slabs, with the film still strained.", "shortest_distance_across_A": "The shortest distance between an atom of the substrate and one of the film.", "interface_dipole_eV": "How far joining raises the film's levels against the substrate's, from where a common vacuum level puts them."}, "search": ["the learned potential PET-MAD, with D3's dispersion, relaxed 32 placings, and has a work of separation of 1.01 J/m² for this one", "FeSe₂ ends, before relaxing and in one cell of its face, in FeSe₂, FeSe₂ at 1.8 Å", "AlGa₃N₄ ends, before relaxing and in one cell of its face, in AlGa₃N₄, AlGa₃N₄ at 1.6 Å", "AlGa₃N₄'s indices are on its ordered cell's axes, and its (010) is the (11-20) face of its parent wurtzite"], "other_endings": [], "bonding": "shortest distance across 1.92 Å (N–Se, the film's atom first); contacts within 1.17 times their covalent radii and 0.7 Å of both atoms' shortest: N–Se 2.7 per nm² at 1.92–1.97 Å, N–Fe 2.7 per nm² at 2.10–2.33 Å, Ga–Fe 2.7 per nm² at 2.31–2.55 Å, Ga–Se 3.6 per nm² at 2.37–2.78 Å, Al–Se 0.9 per nm² at 2.48 Å", "structure": {"cell_A": [[9.541, 5.745, 0.0], [-9.541, 5.745, 0.0], [0.0, 0.0, 56.0]], "symbols": "Fe Se Se Fe Se Se Fe Se Se Fe Se Se Fe Se Se Fe Se Se Fe Se Se Fe Se Se Fe Se Se Fe Se Se Fe Se Se Fe Se Se Fe Se Se Fe Se Se Fe Se Se Fe Se Se Fe Se Se Fe Se Se Fe Se Se Fe Se Se Fe Se Se Fe Se Se Fe Se Se Fe Se Se Fe Se Se Fe Se Se Fe Se Se Fe Se Se Fe Se Se Fe Se Se Fe Se Se Fe Se Se Fe Se Se Fe Se Se Fe Se Se Fe Se Se Fe Se Se Fe Se Se Fe Se Se Fe Se Se Fe Se Se Fe Se Se Fe Se Se Fe Se Se Fe Se Se Fe Se Se Fe Se Se Fe Se Se Fe Se Se Fe Se Se Fe Se Se Fe Se Se Ga Ga Ga Al N N N N Ga Ga Ga Al N N N N Ga Ga Ga Al N N N N Ga Ga Ga Al N N N N Ga Ga Ga Al N N N N Ga Ga Ga Al N N N N Ga Ga Ga Al N N N N Ga Ga Ga Al N N N N Ga Ga Ga Al N N N N Ga Ga Ga Al N N N N Ga Ga Ga Al N N N N Ga Ga Ga Al N N N N Ga Ga Ga Al N N N N Ga Ga Ga Al N N N N Ga Ga Ga Al N N N N Ga Ga Ga Al N N N N Ga Ga Ga Al N N N N Ga Ga Ga Al N N N N Ga Ga Ga Al N N N N Ga Ga Ga Al N N N N Ga Ga Ga Al N N N N Ga Ga Ga Al N N N N Ga Ga Ga Al N N N N Ga Ga Ga Al N N N N", "substrate_atoms": 156, "positions_from_the_learned_potential_A": [[-4.77, 5.74, 7.84], [-0.96, 9.43, 7.54], [-3.81, 7.8, 7.55], [-2.38, 8.62, 9.33], [6.16, 4.96, 9.39], [-1.39, 6.52, 9.4], [-4.77, 5.74, 11.14], [-1.02, 9.36, 11.13], [-3.75, 7.87, 11.13], [-2.39, 8.62, 12.92], [6.14, 4.99, 12.92], [-1.37, 6.5, 12.92], [-4.77, 5.74, 14.71], [-1.02, 9.37, 14.71], [-3.75, 7.87, 14.71], [-2.39, 8.62, 16.49], [6.14, 4.99, 16.49], [-1.37, 6.5, 16.49], [-4.77, 5.74, 18.28], [-1.02, 9.37, 18.28], [-3.75, 7.87, 18.28], [-2.39, 8.62, 20.06], [6.14, 4.99, 20.06], [-1.37, 6.5, 20.06], [-4.77, 5.74, 21.85], [-1.02, 9.37, 21.85], [-3.75, 7.87, 21.85], [-2.39, 8.62, 23.63], [6.14, 4.99, 23.63], [-1.37, 6.5, 23.63], [-4.79, 5.74, 25.46], [-1.04, 9.38, 25.44], [-3.76, 7.88, 25.44], [-2.38, 8.63, 27.25], [6.14, 5.0, 27.18], [-1.36, 6.54, 27.11], [-4.74, 5.72, 28.58], [-1.12, 9.55, 29.02], [-3.73, 7.65, 28.88], [0.0, 11.49, 7.84], [3.81, 3.68, 7.54], [0.96, 2.06, 7.55], [2.39, 2.87, 9.33], [1.39, 4.96, 9.39], [-6.16, 6.52, 9.4], [-9.54, 5.74, 11.14], [3.75, 3.62, 11.13], [1.02, 2.13, 11.13], [2.39, 2.87, 12.92], [1.37, 4.99, 12.92], [-6.14, 6.5, 12.92], [0.0, 0.0, 14.71], [3.75, 3.62, 14.71], [1.02, 2.12, 14.71], [2.39, 2.87, 16.49], [1.37, 4.99, 16.49], [-6.14, 6.5, 16.49], [0.0, 0.0, 18.28], [3.75, 3.62, 18.28], [1.02, 2.12, 18.28], [2.39, 2.87, 20.06], [1.37, 4.99, 20.06], [-6.14, 6.5, 20.06], [0.0, 0.0, 21.85], [3.75, 3.62, 21.85], [1.02, 2.12, 21.85], [2.39, 2.87, 23.63], [1.37, 4.99, 23.63], [-6.14, 6.5, 23.63], [9.53, 5.74, 25.43], [3.76, 3.63, 25.41], [1.02, 2.12, 25.42], [2.4, 2.89, 27.22], [1.46, 4.99, 27.1], [-6.24, 6.52, 27.13], [-9.48, 5.74, 29.04], [3.78, 3.73, 28.93], [1.06, 2.04, 29.02], [0.0, 5.74, 7.84], [-5.73, 3.68, 7.54], [0.96, 7.8, 7.55], [2.39, 8.62, 9.33], [-8.15, 4.96, 9.39], [3.38, 6.52, 9.4], [0.0, 5.74, 11.14], [-5.79, 3.62, 11.13], [1.02, 7.87, 11.13], [2.39, 8.62, 12.92], [-8.17, 4.99, 12.92], [3.4, 6.5, 12.92], [0.0, 5.74, 14.71], [-5.79, 3.62, 14.71], [1.02, 7.87, 14.71], [2.39, 8.62, 16.49], [-8.17, 4.99, 16.49], [3.4, 6.5, 16.49], [0.0, 5.74, 18.28], [-5.79, 3.62, 18.28], [1.02, 7.87, 18.28], [2.39, 8.62, 20.06], [-8.17, 4.99, 20.06], [3.4, 6.5, 20.06], [0.0, 5.74, 21.85], [-5.79, 3.62, 21.85], [1.02, 7.87, 21.85], [2.39, 8.62, 23.63], [-8.17, 4.99, 23.63], [3.4, 6.5, 23.63], [0.03, 5.75, 25.39], [-5.82, 3.61, 25.47], [1.03, 7.89, 25.45], [2.35, 8.62, 27.36], [-8.23, 4.99, 27.25], [3.42, 6.51, 27.22], [0.01, 5.73, 28.7], [-5.68, 3.73, 28.9], [0.8, 7.79, 28.97], [4.77, 5.74, 7.84], [-0.96, 3.68, 7.54], [5.73, 7.8, 7.55], [-2.38, 2.87, 9.33], [-3.38, 4.96, 9.39], [8.15, 6.52, 9.4], [4.77, 5.74, 11.14], [-1.02, 3.62, 11.13], [5.79, 7.87, 11.13], [-2.39, 2.87, 12.92], [-3.4, 4.99, 12.92], [8.17, 6.5, 12.92], [4.77, 5.74, 14.71], [-1.02, 3.62, 14.71], [5.79, 7.87, 14.71], [-2.39, 2.87, 16.49], [-3.4, 4.99, 16.49], [8.17, 6.5, 16.49], [4.77, 5.74, 18.28], [-1.02, 3.62, 18.28], [5.79, 7.87, 18.28], [-2.39, 2.87, 20.06], [-3.4, 4.99, 20.06], [8.17, 6.5, 20.06], [4.77, 5.74, 21.85], [-1.02, 3.62, 21.85], [5.79, 7.87, 21.85], [-2.39, 2.87, 23.63], [-3.4, 4.99, 23.63], [8.17, 6.5, 23.63], [4.78, 5.75, 25.41], [-1.0, 3.61, 25.37], [5.79, 7.86, 25.4], [-2.35, 2.86, 27.16], [-3.32, 4.94, 27.08], [8.2, 6.51, 27.23], [4.84, 5.7, 28.91], [-0.92, 3.71, 28.66], [5.8, 7.79, 28.9], [4.34, 8.28, 48.2], [4.42, 5.36, 48.19], [1.93, 3.98, 48.19], [-2.73, 3.94, 48.16], [3.28, 6.8, 48.35], [3.74, 3.67, 48.46], [-3.84, 5.34, 48.39], [-3.39, 2.31, 48.42], [4.24, 2.72, 46.86], [-4.94, 5.37, 46.84], [6.62, 7.04, 46.86], [2.22, 6.81, 46.83], [-1.5, 3.93, 46.79], [-5.85, 3.68, 46.81], [0.96, 8.21, 46.8], [1.34, 5.16, 46.82], [4.22, 8.46, 45.2], [4.61, 5.37, 45.19], [1.83, 4.17, 45.19], [-2.54, 3.93, 45.19], [3.25, 6.79, 45.21], [3.7, 3.68, 45.23], [-3.83, 5.33, 45.21], [-3.44, 2.28, 45.23], [4.22, 2.72, 43.63], [-4.93, 5.36, 43.63], [6.59, 7.05, 43.63], [2.24, 6.81, 43.63], [-1.51, 3.92, 43.63], [-5.85, 3.68, 43.63], [0.94, 8.21, 43.63], [1.33, 5.17, 43.63], [4.22, 8.47, 42.03], [4.61, 5.36, 42.03], [1.82, 4.18, 42.03], [-2.53, 3.93, 42.03], [3.26, 6.79, 42.03], [3.69, 3.68, 42.03], [-3.83, 5.34, 42.03], [-3.44, 2.3, 42.03], [4.22, 2.72, 40.44], [-4.93, 5.36, 40.44], [6.59, 7.05, 40.44], [2.24, 6.81, 40.44], [-1.51, 3.92, 40.44], [-5.85, 3.68, 40.44], [0.94, 8.21, 40.44], [1.33, 5.17, 40.44], [4.22, 8.47, 38.85], [4.61, 5.36, 38.85], [1.82, 4.18, 38.85], [-2.53, 3.93, 38.85], [3.26, 6.79, 38.85], [3.69, 3.68, 38.85], [-3.83, 5.34, 38.85], [-3.44, 2.3, 38.85], [4.22, 2.72, 37.26], [-4.93, 5.36, 37.26], [6.59, 7.05, 37.26], [2.24, 6.81, 37.26], [-1.51, 3.92, 37.26], [-5.85, 3.68, 37.26], [0.94, 8.21, 37.26], [1.33, 5.17, 37.26], [4.21, 8.48, 35.66], [4.61, 5.37, 35.67], [1.83, 4.18, 35.68], [-2.54, 3.93, 35.7], [3.27, 6.8, 35.67], [3.69, 3.7, 35.68], [-3.82, 5.33, 35.67], [-3.45, 2.3, 35.67], [4.21, 2.72, 34.11], [-4.92, 5.38, 34.09], [6.58, 7.04, 34.1], [2.24, 6.8, 34.11], [-1.51, 3.92, 34.13], [-5.84, 3.69, 34.02], [0.95, 8.19, 34.03], [1.32, 5.18, 34.08], [4.22, 8.49, 32.41], [4.65, 5.38, 32.44], [1.83, 4.18, 32.49], [-2.55, 3.89, 32.55], [3.32, 6.8, 32.53], [3.69, 3.74, 32.54], [-3.79, 5.31, 32.49], [-3.46, 2.27, 32.48], [4.07, 2.65, 31.05], [-4.92, 5.45, 30.95], [6.74, 7.0, 30.98], [2.15, 6.77, 31.15], [-1.39, 3.82, 31.15], [-5.96, 3.78, 30.82], [1.12, 8.28, 30.86], [1.35, 5.2, 30.92], [-0.43, 11.15, 48.2], [-0.35, 8.23, 48.19], [-2.84, 6.85, 48.19], [-7.5, 6.81, 48.16], [-1.49, 9.68, 48.35], [-1.03, 6.55, 48.46], [0.93, 2.47, 48.39], [-8.16, 5.18, 48.42], [-0.54, 5.59, 46.86], [-0.17, 2.5, 46.84], [1.85, 9.92, 46.86], [-2.55, 9.68, 46.83], [-6.27, 6.8, 46.79], [-1.08, 0.81, 46.81], [5.73, 5.34, 46.8], [-3.43, 8.03, 46.82], [8.99, 5.59, 45.2], [-0.16, 8.24, 45.19], [-2.94, 7.04, 45.19], [-7.31, 6.8, 45.19], [-1.52, 9.66, 45.21], [-1.07, 6.55, 45.23], [0.94, 2.46, 45.21], [-8.21, 5.16, 45.23], [-0.55, 5.6, 43.63], [-0.16, 2.49, 43.63], [1.82, 9.92, 43.63], [-2.53, 9.68, 43.63], [-6.28, 6.79, 43.63], [-1.08, 0.81, 43.63], [5.71, 5.34, 43.63], [-3.44, 8.04, 43.63], [8.99, 5.6, 42.03], [-0.16, 8.24, 42.03], [-2.95, 7.05, 42.03], [-7.3, 6.81, 42.03], [-1.51, 9.66, 42.03], [-1.08, 6.56, 42.03], [0.94, 2.46, 42.03], [-8.21, 5.17, 42.03], [-0.55, 5.6, 40.44], [-0.16, 2.49, 40.44], [1.82, 9.92, 40.44], [-2.53, 9.68, 40.44], [-6.28, 6.79, 40.44], [-1.08, 0.81, 40.44], [5.71, 5.34, 40.44], [-3.44, 8.04, 40.44], [8.99, 5.6, 38.85], [-0.16, 8.24, 38.85], [-2.95, 7.05, 38.85], [-7.3, 6.81, 38.85], [-1.51, 9.66, 38.85], [-1.08, 6.56, 38.85], [0.94, 2.46, 38.85], [-8.21, 5.17, 38.85], [-0.55, 5.6, 37.26], [-0.16, 2.49, 37.26], [1.82, 9.92, 37.26], [-2.53, 9.68, 37.26], [-6.28, 6.79, 37.26], [-1.08, 0.81, 37.26], [5.71, 5.34, 37.26], [-3.44, 8.04, 37.26], [8.98, 5.59, 35.67], [-0.15, 8.24, 35.66], [-2.94, 7.05, 35.67], [-7.31, 6.79, 35.7], [-1.51, 9.66, 35.66], [-1.08, 6.57, 35.66], [0.96, 2.46, 35.7], [-8.22, 5.15, 35.66], [-0.56, 5.61, 34.09], [-0.17, 2.5, 34.15], [1.83, 9.9, 34.07], [-2.55, 9.67, 34.09], [-6.26, 6.78, 34.15], [-1.09, 0.82, 34.07], [5.72, 5.33, 34.06], [-3.45, 8.03, 34.04], [8.98, 5.58, 32.49], [-0.16, 8.27, 32.44], [-2.94, 7.04, 32.44], [-7.31, 6.75, 32.6], [-1.53, 9.65, 32.48], [-1.08, 6.6, 32.47], [1.02, 2.44, 32.62], [-8.25, 5.15, 32.53], [-0.54, 5.49, 31.01], [-0.14, 2.43, 31.14], [1.65, 10.26, 30.72], [-2.59, 9.73, 30.96], [-6.26, 6.74, 31.11], [-0.97, 0.74, 30.82], [5.73, 5.37, 30.82], [-3.5, 8.11, 30.83]], "relaxed_positions_A": [[-4.77, 5.74, 7.84], [-0.96, 9.43, 7.54], [-3.81, 7.8, 7.55], [-2.38, 8.62, 9.33], [6.16, 4.96, 9.39], [-1.39, 6.52, 9.4], [-4.77, 5.74, 11.14], [-1.02, 9.36, 11.13], [-3.75, 7.87, 11.13], [-2.39, 8.62, 12.92], [6.14, 4.99, 12.92], [-1.37, 6.5, 12.92], [-4.77, 5.74, 14.71], [-1.02, 9.37, 14.71], [-3.75, 7.87, 14.71], [-2.39, 8.62, 16.49], [6.14, 4.99, 16.49], [-1.37, 6.5, 16.49], [-4.77, 5.74, 18.28], [-1.02, 9.37, 18.28], [-3.75, 7.87, 18.28], [-2.39, 8.62, 20.06], [6.14, 4.99, 20.06], [-1.37, 6.5, 20.06], [-4.77, 5.74, 21.85], [-1.02, 9.37, 21.85], [-3.75, 7.87, 21.85], [-2.39, 8.62, 23.63], [6.14, 4.99, 23.63], [-1.37, 6.5, 23.63], [-4.77, 5.74, 25.5], [-1.04, 9.38, 25.42], [-3.75, 7.86, 25.45], [-2.36, 8.64, 27.25], [6.12, 5.01, 27.16], [-1.26, 6.52, 27.15], [-4.71, 5.7, 28.51], [-1.19, 9.6, 29.02], [-3.66, 7.55, 28.98], [0.0, 11.49, 7.84], [3.81, 3.68, 7.54], [0.96, 2.06, 7.55], [2.39, 2.87, 9.33], [1.39, 4.96, 9.39], [-6.16, 6.52, 9.4], [-9.54, 5.74, 11.14], [3.75, 3.62, 11.13], [1.02, 2.13, 11.13], [2.39, 2.87, 12.92], [1.37, 4.99, 12.92], [-6.14, 6.5, 12.92], [0.0, 0.0, 14.71], [3.75, 3.62, 14.71], [1.02, 2.12, 14.71], [2.39, 2.87, 16.49], [1.37, 4.99, 16.49], [-6.14, 6.5, 16.49], [0.0, 0.0, 18.28], [3.75, 3.62, 18.28], [1.02, 2.12, 18.28], [2.39, 2.87, 20.06], [1.37, 4.99, 20.06], [-6.14, 6.5, 20.06], [0.0, 0.0, 21.85], [3.75, 3.62, 21.85], [1.02, 2.12, 21.85], [2.39, 2.87, 23.63], [1.37, 4.99, 23.63], [-6.14, 6.5, 23.63], [9.53, 5.73, 25.42], [3.75, 3.63, 25.41], [1.03, 2.12, 25.41], [2.41, 2.89, 27.19], [1.44, 5.01, 27.15], [-6.26, 6.53, 27.19], [-9.55, 5.76, 29.01], [3.79, 3.72, 28.88], [1.04, 2.1, 29.01], [0.0, 5.74, 7.84], [-5.73, 3.68, 7.54], [0.96, 7.8, 7.55], [2.39, 8.62, 9.33], [-8.15, 4.96, 9.39], [3.38, 6.52, 9.4], [0.0, 5.74, 11.14], [-5.79, 3.62, 11.13], [1.02, 7.87, 11.13], [2.39, 8.62, 12.92], [-8.17, 4.99, 12.92], [3.4, 6.5, 12.92], [0.0, 5.74, 14.71], [-5.79, 3.62, 14.71], [1.02, 7.87, 14.71], [2.39, 8.62, 16.49], [-8.17, 4.99, 16.49], [3.4, 6.5, 16.49], [0.0, 5.74, 18.28], [-5.79, 3.62, 18.28], [1.02, 7.87, 18.28], [2.39, 8.62, 20.06], [-8.17, 4.99, 20.06], [3.4, 6.5, 20.06], [0.0, 5.74, 21.85], [-5.79, 3.62, 21.85], [1.02, 7.87, 21.85], [2.39, 8.62, 23.63], [-8.17, 4.99, 23.63], [3.4, 6.5, 23.63], [0.04, 5.76, 25.38], [-5.81, 3.62, 25.48], [1.03, 7.88, 25.44], [2.32, 8.64, 27.37], [-8.27, 4.99, 27.25], [3.41, 6.51, 27.21], [0.09, 5.75, 28.83], [-5.69, 3.75, 28.92], [0.69, 7.84, 29.05], [4.77, 5.74, 7.84], [-0.96, 3.68, 7.54], [5.73, 7.8, 7.55], [-2.38, 2.87, 9.33], [-3.38, 4.96, 9.39], [8.15, 6.52, 9.4], [4.77, 5.74, 11.14], [-1.02, 3.62, 11.13], [5.79, 7.87, 11.13], [-2.39, 2.87, 12.92], [-3.4, 4.99, 12.92], [8.17, 6.5, 12.92], [4.77, 5.74, 14.71], [-1.02, 3.62, 14.71], [5.79, 7.87, 14.71], [-2.39, 2.87, 16.49], [-3.4, 4.99, 16.49], [8.17, 6.5, 16.49], [4.77, 5.74, 18.28], [-1.02, 3.62, 18.28], [5.79, 7.87, 18.28], [-2.39, 2.87, 20.06], [-3.4, 4.99, 20.06], [8.17, 6.5, 20.06], [4.77, 5.74, 21.85], [-1.02, 3.62, 21.85], [5.79, 7.87, 21.85], [-2.39, 2.87, 23.63], [-3.4, 4.99, 23.63], [8.17, 6.5, 23.63], [4.78, 5.75, 25.4], [-0.98, 3.62, 25.34], [5.78, 7.86, 25.39], [-2.32, 2.87, 27.07], [-3.25, 4.94, 27.09], [8.18, 6.51, 27.19], [4.84, 5.72, 28.9], [-0.89, 3.65, 28.65], [5.8, 7.82, 28.85], [4.18, 8.34, 48.21], [4.26, 5.41, 48.2], [1.77, 4.04, 48.21], [-2.89, 4.0, 48.18], [3.12, 6.86, 48.36], [3.58, 3.73, 48.47], [-4.0, 5.4, 48.4], [-3.55, 2.37, 48.44], [4.07, 2.78, 46.88], [-5.1, 5.43, 46.85], [6.46, 7.1, 46.88], [2.06, 6.86, 46.84], [-1.66, 3.99, 46.8], [-6.01, 3.74, 46.83], [0.8, 8.27, 46.82], [1.18, 5.22, 46.83], [4.06, 8.52, 45.21], [4.45, 5.43, 45.21], [1.67, 4.22, 45.21], [-2.7, 3.99, 45.21], [3.09, 6.85, 45.23], [3.54, 3.74, 45.25], [-3.99, 5.39, 45.23], [-3.6, 2.34, 45.24], [4.06, 2.78, 43.64], [-5.09, 5.42, 43.64], [6.43, 7.11, 43.64], [2.08, 6.86, 43.64], [-1.67, 3.98, 43.64], [-6.01, 3.74, 43.64], [0.78, 8.27, 43.64], [1.17, 5.23, 43.64], [4.06, 8.53, 42.05], [4.45, 5.42, 42.05], [1.66, 4.24, 42.05], [-2.69, 3.99, 42.05], [3.1, 6.85, 42.05], [3.53, 3.74, 42.05], [-3.99, 5.39, 42.05], [-3.6, 2.36, 42.05], [4.06, 2.78, 40.46], [-5.09, 5.42, 40.46], [6.43, 7.11, 40.46], [2.08, 6.86, 40.46], [-1.67, 3.98, 40.46], [-6.01, 3.74, 40.46], [0.78, 8.27, 40.46], [1.17, 5.23, 40.46], [4.06, 8.53, 38.86], [4.45, 5.42, 38.86], [1.66, 4.24, 38.86], [-2.69, 3.99, 38.86], [3.1, 6.85, 38.86], [3.53, 3.74, 38.86], [-3.99, 5.39, 38.86], [-3.6, 2.36, 38.86], [4.06, 2.78, 37.27], [-5.09, 5.42, 37.27], [6.43, 7.11, 37.27], [2.08, 6.86, 37.27], [-1.67, 3.98, 37.27], [-6.01, 3.74, 37.27], [0.78, 8.27, 37.27], [1.17, 5.23, 37.27], [4.05, 8.54, 35.66], [4.46, 5.43, 35.67], [1.66, 4.24, 35.67], [-2.72, 3.99, 35.73], [3.1, 6.86, 35.69], [3.53, 3.76, 35.69], [-3.99, 5.4, 35.69], [-3.62, 2.35, 35.69], [4.04, 2.79, 34.1], [-5.09, 5.45, 34.09], [6.42, 7.1, 34.11], [2.08, 6.86, 34.12], [-1.68, 3.99, 34.2], [-5.99, 3.75, 34.03], [0.8, 8.26, 34.05], [1.16, 5.23, 34.07], [4.06, 8.55, 32.4], [4.5, 5.43, 32.43], [1.64, 4.23, 32.43], [-2.72, 3.96, 32.62], [3.16, 6.86, 32.53], [3.53, 3.8, 32.52], [-3.95, 5.39, 32.51], [-3.62, 2.33, 32.5], [3.94, 2.72, 31.02], [-5.06, 5.54, 30.92], [6.62, 7.08, 30.98], [1.96, 6.8, 31.18], [-1.51, 3.91, 31.34], [-6.07, 3.86, 30.8], [1.02, 8.36, 30.9], [1.15, 5.26, 30.85], [-0.59, 11.21, 48.21], [-0.51, 8.29, 48.2], [-3.0, 6.91, 48.21], [-7.66, 6.87, 48.18], [-1.65, 9.73, 48.36], [-1.19, 6.61, 48.47], [0.77, 2.53, 48.4], [-8.32, 5.24, 48.44], [-0.7, 5.65, 46.88], [-0.33, 2.56, 46.85], [1.68, 9.97, 46.88], [-2.71, 9.74, 46.84], [-6.43, 6.86, 46.8], [-1.24, 0.87, 46.83], [5.57, 5.39, 46.82], [-3.59, 8.09, 46.83], [8.83, 5.65, 45.21], [-0.32, 8.3, 45.21], [-3.1, 7.1, 45.21], [-7.47, 6.86, 45.21], [-1.68, 9.72, 45.23], [-1.23, 6.61, 45.25], [0.78, 2.52, 45.23], [-8.37, 5.21, 45.24], [-0.72, 5.65, 43.64], [-0.32, 2.55, 43.64], [1.66, 9.98, 43.64], [-2.69, 9.74, 43.64], [-6.44, 6.85, 43.64], [-1.24, 0.87, 43.64], [5.55, 5.39, 43.64], [-3.6, 8.1, 43.64], [8.83, 5.65, 42.05], [-0.32, 8.3, 42.05], [-3.11, 7.11, 42.05], [-7.46, 6.86, 42.05], [-1.67, 9.72, 42.05], [-1.24, 6.61, 42.05], [0.78, 2.52, 42.05], [-8.37, 5.23, 42.05], [-0.72, 5.65, 40.46], [-0.32, 2.55, 40.46], [1.66, 9.98, 40.46], [-2.69, 9.74, 40.46], [-6.44, 6.85, 40.46], [-1.24, 0.87, 40.46], [5.55, 5.39, 40.46], [-3.6, 8.1, 40.46], [8.83, 5.65, 38.86], [-0.32, 8.3, 38.86], [-3.11, 7.11, 38.86], [-7.46, 6.86, 38.86], [-1.67, 9.72, 38.86], [-1.24, 6.61, 38.86], [0.78, 2.52, 38.86], [-8.37, 5.23, 38.86], [-0.72, 5.65, 37.27], [-0.32, 2.55, 37.27], [1.66, 9.98, 37.27], [-2.69, 9.74, 37.27], [-6.44, 6.85, 37.27], [-1.24, 0.87, 37.27], [5.55, 5.39, 37.27], [-3.6, 8.1, 37.27], [8.82, 5.66, 35.67], [-0.31, 8.3, 35.67], [-3.1, 7.11, 35.67], [-7.48, 6.86, 35.71], [-1.67, 9.72, 35.67], [-1.24, 6.63, 35.68], [0.79, 2.52, 35.71], [-8.38, 5.21, 35.68], [-0.73, 5.66, 34.08], [-0.33, 2.58, 34.14], [1.68, 9.97, 34.08], [-2.7, 9.73, 34.09], [-6.42, 6.85, 34.18], [-1.25, 0.89, 34.08], [5.56, 5.39, 34.07], [-3.61, 8.1, 34.05], [8.85, 5.67, 32.48], [-0.3, 8.34, 32.44], [-3.08, 7.1, 32.46], [-7.46, 6.83, 32.6], [-1.67, 9.73, 32.5], [-1.23, 6.68, 32.49], [0.86, 2.5, 32.62], [-8.38, 5.22, 32.54], [-0.82, 5.57, 30.95], [-0.31, 2.52, 31.12], [1.53, 10.38, 30.71], [-2.72, 9.81, 30.96], [-6.39, 6.82, 31.14], [-1.09, 0.81, 30.81], [5.6, 5.44, 30.83], [-3.62, 8.16, 30.85]], "largest_force_eV_per_A": 0.073}, "notes_on_the_results": {"warnings": ["The slab of FeSe₂ carries a field, by which its levels are put 0.20 eV lower at the interface than in its middle. The values are less sure for that.", "Alone, the slab of FeSe₂ has states deep in its gap, as a face that isn't fully reconstructed does. Its bare levels, the dipole and the work may therefore be far from a real surface's, and so may the line-up where the crystals hardly bond.", "The comparison with measurements had no search of the whole zone, and took every spin–orbit shift from r²SCAN, so it doesn't test how the edges of FeSe₂ are found here."]}, "run_times": ["structure search with the learned potential PET-MAD and D3 (348 atoms): 1,010 s on 16 vCPUs (AMD EPYC).", "r²SCAN+rVV10 potentials and edges of a bulk crystal in our DFT code, 2 runs (6 to 8 atoms): 6 to 8 s each on 16 vCPUs (AMD EPYC, Intel Xeon).", "HSE06 band edges of a bulk crystal in our DFT code, 2 runs (6 to 8 atoms): 12 to 14 s each on 16 vCPUs (AMD EPYC, Intel Xeon).", "r²SCAN+rVV10 relaxation of a slab in our DFT code, 4 runs (156 to 348 atoms): 340 to 6,080 s each on 16 vCPUs (AMD EPYC, Intel Xeon).", "r²SCAN+rVV10 single point of a slab in our DFT code, 3 runs (156 to 348 atoms): 121 to 614 s each on 16 vCPUs (AMD EPYC, Intel Xeon).", "HSE06 band edges of FeSe₂, at listed points and over the zone, in our DFT code (6 atoms): 11 s on 16 vCPUs (AMD EPYC).", "HSE06 band edges of AlGa₃N₄, at listed points and over the zone, in our DFT code (8 atoms): 19 s on 16 vCPUs (AMD EPYC)."]}